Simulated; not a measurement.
{"material": "Fm-3m PbTe(100) on I4/mmm Li₂CN₂(101)", "family": "junctions of semiconductors and insulators", "design": {"substrate": "Li2CN2", "film": "PbTe", "fit": 1}, "method": "One abrupt interface between two stoichiometric slabs in vacuum, at 0 K, with the film strained to the substrate. Indices are on the axes of each space group's standard setting. Each crystal was relaxed beforehand in r²SCAN+rVV10 in VASP. The learned potential PET-MAD ranked its faces and endings, and with D3 chose the arrangement, and but for magnetic metals and some other magnets set the film's thinning and inner displacements and each slab's far face, which DFT holds as they are. r²SCAN+rVV10 in our DFT code (PAW, 480 eV, dipole correction) relaxed up to 6 Å on each side of the interface, and the same atoms of each slab alone, for up to three pairs of endings. The values are those of the pair with the highest work of separation less the cost of its two cuts, which is the potential's less what the bare slabs gain in DFT. Band edges are those of the unstrained bulk crystals in HSE06, plus any spin–orbit shift, lined up by the atoms' potentials in each slab's middle, and followed to the interface along any field there. The spin–orbit shifts of PbTe are HSE06's own, on that build. They're how far the whole zone's edges move, against the mean potential, when the coupling is turned on.", "check_against_measurements": {"summary": "The valence offsets were compared with published measurements on 103 pairs, whatever face was measured, and the conduction offsets on 40, many of them derived from measured gaps. They were 0.91 and 0.93 eV off (root mean square). Half of the valence offsets were within 0.38 eV, but 19 missed by over 1 eV, and the worst by 3.9 eV. Sorted afterwards, those with a face that is said to be made neutral by a partly filled plane, or with a warning of a field, did no better than predicting no change, and those with a gap of over 6 eV were about 1.2 eV off. The work and the dipole are unchecked. About a fifth of the library was added after this comparison: most of its magnets, ordered alloys and semimetals, every crystal of over 24 atoms, and those with Pr, Nd or a noble gas.", "properties": {"valence offset": {"bar": "missed, with a mean error in a change of 0.92 eV, against a bar of 0.35 and 1.76 for predicting no change", "least_change_taken_as_resolved": "0.95 eV"}, "conduction offset": {"bar": "missed, with a mean error in a change of 0.70 eV, against a bar of 0.35 and 1.42 for predicting no change", "least_change_taken_as_resolved": "0.95 eV"}}}, "known_limit": "Our DFT code often warns that a k-mesh, which is shifted off Γ, lacks the crystal's symmetry. For 107 bulk crystals with that warning, the HSE06 gaps were within 0.1 eV of VASP's. Its effect on the slabs is untested.", "warnings": ["Nothing tests how far the two crystals would react in time, or whether this interface could be grown. Other faces, endings or oxygen contents can give very different values."], "caution": "Some of these results are doubtful; see the notes after them.", "substrate": {"formula": "Li2CN2", "space_group": "I4/mmm", "lattice_lengths_A": [3.635, 3.635, 8.727], "face": "(101)", "cells_in_the_ending": 1, "outer_planes_before_relaxing": "Li, N at 0.4 Å, C at 0.8 Å, N at 1.3 Å", "on_the_relaxed_bare_face": "each element's outermost atom lies at a depth of 0.0 Å for Li, 0.3 Å for N and 0.7 Å for C", "hse06_gap_eV": 4.92, "r2scan_rvv10_gap_without_spin_orbit_coupling_eV": 3.94, "spin_orbit_coupling_included": false, "bare_ionisation_energy_eV": 5.17, "bare_electron_affinity_eV": 0.25}, "film": {"formula": "PbTe", "space_group": "Fm-3m", "lattice_lengths_A": [6.508, 6.508, 6.508], "face": "(100)", "cells_in_the_ending": 1, "outer_planes_before_relaxing": "PbTe, PbTe at 3.3 Å", "on_the_relaxed_bare_face": "each element's outermost atom lies at a depth of 0.0 Å for Te and 0.1 Å for Pb", "note": "The lattice lengths are the unstrained crystal's, and the bare levels the strained film's.", "hse06_gap_eV": 0.2, "r2scan_rvv10_gap_without_spin_orbit_coupling_eV": 1.03, "spin_orbit_coupling_included": true, "bare_ionisation_energy_eV": 4.71, "bare_electron_affinity_eV": 4.51}, "fit": "4 cells of PbTe(100) on 5 of Li₂CN₂(101), with [01-1] along [10-1], in 85.9 Å² and 206 atoms; the film is strained by +2.7% and −1.2% in the plane and +0.1% along its normal", "values": {"valence_offset_eV": 1.2, "conduction_offset_eV": -3.51, "work_of_separation_J_per_m2": 0.43, "shortest_distance_across_A": 2.74, "interface_dipole_eV": 0.75, "alignment": "straddling (type I), with the lower conduction edge in PbTe and the higher valence edge in PbTe"}, "standard_errors": {}, "definitions": {"valence_offset_eV": "The film's valence edge less the substrate's.", "conduction_offset_eV": "The film's conduction edge less the substrate's.", "work_of_separation_J_per_m2": "The energy to part the interface into two relaxed slabs, with the film still strained.", "shortest_distance_across_A": "The shortest distance between an atom of the substrate and one of the film.", "interface_dipole_eV": "How far joining raises the film's levels against the substrate's, from where a common vacuum level puts them."}, "search": ["the learned potential PET-MAD, with D3's dispersion, relaxed 32 placings, and has a work of separation of 0.47 J/m² for this one", "Li₂CN₂ ends, before relaxing and in one cell of its face, in Li, N at 0.4 Å, C at 0.8 Å, N at 1.3 Å", "PbTe ends, before relaxing and in one cell of its face, in PbTe, PbTe at 3.3 Å"], "other_endings": [], "bonding": "shortest distance across 2.74 Å (Pb–N, the film's atom first); contacts within 1.17 times their covalent radii and 0.7 Å of both atoms' shortest: Te–Li 4.7 per nm² at 2.84–3.05 Å, Pb–Li 3.5 per nm² at 3.17–3.20 Å", "structure": {"cell_A": [[0.0, 9.454, 0.0], [-9.088, 4.727, 0.0], [0.0, 0.0, 53.76]], "symbols": "Li N C N Li Li N C N Li Li N C N Li Li N C N Li Li N C N Li Li N C N Li Li N C N Li Li N C N Li Li N C N Li Li N C N Li Li N C N Li Li N C N Li Li N C N Li Li N C N Li Li N C N Li Li N C N Li Li N C N Li Li N C N Li Li N C N Li Li N C N Li Li N C N Li Li N C N Li Li N C N Li Li N C N Li Li N C N Li Li N C N Li Li N C N Li Li N C N Li Li N C N Li Li N C N Li Pb Te Pb Te Pb Te Pb Te Pb Te Pb Te Pb Te Pb Te Pb Te Pb Te Pb Te Pb Te Pb Te Pb Te Pb Te Pb Te Pb Te Pb Te Pb Te Pb Te Pb Te Pb Te Pb Te Pb Te Pb Te Pb Te Pb Te Pb Te", "substrate_atoms": 150, "positions_from_the_learned_potential_A": [[-5.45, 4.28, 6.72], [-3.63, 3.52, 7.01], [-3.63, 2.38, 7.44], [-3.64, 10.68, 7.87], [-5.45, 9.85, 8.27], [-3.64, 10.59, 9.93], [-5.45, 9.72, 10.32], [-3.64, 3.86, 10.78], [-3.64, 2.73, 11.25], [-5.45, 11.3, 11.61], [-3.64, 2.55, 13.29], [-5.45, 11.12, 13.65], [-5.45, 9.99, 14.13], [-3.64, 4.12, 14.6], [-5.45, 3.25, 14.97], [-3.64, 3.94, 16.64], [-5.45, 3.07, 17.01], [-5.45, 11.38, 17.48], [-5.45, 10.25, 17.96], [-5.45, 4.64, 18.32], [-5.45, 10.07, 20.0], [-5.45, 4.46, 20.36], [-5.44, 3.33, 20.84], [-5.43, 11.66, 21.32], [-3.63, 10.77, 21.67], [-5.42, 11.51, 23.38], [-3.61, 10.59, 23.73], [-7.29, 9.53, 24.1], [-5.31, 3.64, 24.77], [-3.46, 2.76, 24.97], [-3.64, 9.0, 6.72], [-1.81, 8.25, 7.01], [-1.82, 7.11, 7.44], [-1.82, 5.96, 7.87], [-3.63, 5.13, 8.27], [-1.82, 5.87, 9.93], [-3.64, 5.0, 10.32], [-1.82, 8.59, 10.78], [-1.82, 7.45, 11.25], [-3.64, 6.58, 11.61], [-1.82, 7.27, 13.29], [-3.64, 6.4, 13.65], [-3.64, 5.26, 14.13], [-1.82, 8.85, 14.6], [-3.64, 7.97, 14.97], [-1.82, 8.67, 16.64], [-3.64, 7.79, 17.01], [-3.64, 6.66, 17.48], [-3.64, 5.52, 17.96], [-3.64, 9.37, 18.32], [-3.64, 5.34, 20.0], [-3.64, 9.19, 20.37], [-3.65, 8.06, 20.84], [-3.65, 6.93, 21.32], [-1.82, 6.08, 21.68], [-3.68, 6.78, 23.38], [-1.84, 5.98, 23.74], [-5.39, 4.75, 24.25], [-3.78, 8.36, 24.76], [-1.91, 7.5, 25.06], [-1.82, 4.28, 6.72], [-9.09, 8.25, 7.01], [-9.09, 7.11, 7.44], [-9.09, 5.96, 7.87], [-1.82, 9.85, 8.27], [-0.0, 1.14, 9.93], [-1.82, 9.72, 10.32], [-0.0, 3.86, 10.78], [0.0, 2.73, 11.25], [-1.82, 1.85, 11.61], [0.0, 2.55, 13.29], [-1.82, 1.67, 13.65], [-1.82, 9.99, 14.13], [0.0, 4.12, 14.6], [-1.82, 3.25, 14.97], [0.0, 3.94, 16.64], [-1.82, 3.07, 17.01], [-1.82, 1.93, 17.48], [-1.82, 10.25, 17.96], [-1.82, 4.64, 18.32], [-1.82, 10.07, 20.0], [-1.82, 4.47, 20.38], [-1.81, 3.33, 20.83], [-1.81, 2.19, 21.28], [-9.09, 6.04, 21.65], [-1.8, 2.0, 23.3], [-9.09, 5.81, 23.72], [-3.69, 9.48, 24.24], [-1.74, 3.64, 24.46], [-9.08, 7.52, 24.85], [-9.09, 13.73, 6.72], [-7.27, 12.98, 7.01], [-7.27, 11.83, 7.44], [-7.27, 10.68, 7.87], [-9.09, 9.85, 8.27], [-7.27, 10.59, 9.93], [-0.0, 5.0, 10.32], [-7.27, 3.86, 10.78], [-7.27, 12.18, 11.25], [0.0, 6.58, 11.61], [-7.27, 12.0, 13.29], [0.0, 6.4, 13.65], [0.0, 5.26, 14.13], [-7.27, 4.12, 14.6], [-0.0, 7.97, 14.97], [-7.27, 3.94, 16.64], [0.0, 7.79, 17.01], [0.0, 6.66, 17.48], [0.0, 5.52, 17.96], [0.0, 9.37, 18.32], [0.0, 5.34, 20.0], [-9.09, 13.92, 20.36], [-9.09, 12.79, 20.84], [-9.09, 11.66, 21.33], [-7.26, 10.8, 21.68], [-0.0, 6.8, 23.4], [-7.25, 10.71, 23.74], [-1.79, 4.8, 24.1], [-0.0, 8.37, 24.87], [-7.19, 12.23, 25.06], [-7.27, 9.0, 6.72], [-5.45, 8.25, 7.01], [-5.45, 7.11, 7.44], [-5.45, 5.96, 7.87], [-7.27, 5.13, 8.27], [-5.46, 5.87, 9.93], [-7.27, 5.0, 10.32], [-5.45, 8.59, 10.78], [-5.45, 7.45, 11.25], [-7.27, 6.58, 11.61], [-5.45, 7.27, 13.29], [-7.27, 6.4, 13.65], [-7.27, 5.26, 14.13], [-5.45, 8.85, 14.6], [-7.27, 7.97, 14.97], [-5.45, 8.67, 16.64], [-7.27, 7.79, 17.01], [-7.27, 6.66, 17.48], [-7.27, 5.52, 17.96], [-7.27, 9.37, 18.32], [-7.27, 5.34, 20.0], [-7.27, 9.2, 20.38], [-7.27, 8.06, 20.83], [-7.27, 6.92, 21.28], [-5.45, 6.04, 21.66], [-7.29, 6.72, 23.29], [-5.48, 5.86, 23.73], [-0.0, 0.01, 24.29], [-7.33, 8.36, 24.45], [-5.62, 7.49, 24.97], [-0.03, 8.78, 46.9], [-2.3, 1.68, 47.04], [-2.3, 1.68, 43.93], [-0.03, 8.76, 43.83], [-0.03, 8.77, 40.53], [-2.3, 1.68, 40.53], [-2.3, 1.68, 37.28], [-0.03, 8.77, 37.28], [-0.03, 8.77, 34.02], [-2.3, 1.68, 34.02], [-2.31, 1.66, 30.66], [-0.03, 8.76, 30.78], [-0.01, 8.77, 27.52], [-2.26, 1.6, 27.47], [-0.03, 4.06, 46.9], [-2.3, 6.41, 47.04], [-2.3, 6.41, 43.93], [-0.03, 4.04, 43.83], [-0.03, 4.04, 40.53], [-2.3, 6.41, 40.53], [-2.3, 6.41, 37.28], [-0.03, 4.04, 37.28], [-0.03, 4.04, 34.02], [-2.3, 6.41, 34.02], [-2.3, 6.44, 30.74], [-0.03, 4.02, 30.69], [-0.03, 4.19, 27.66], [-2.32, 6.31, 27.59], [-4.58, 4.06, 46.9], [-6.85, 6.41, 47.04], [-6.84, 6.41, 43.93], [-4.57, 4.04, 43.83], [-4.57, 4.04, 40.53], [-6.84, 6.41, 40.53], [-6.84, 6.41, 37.28], [-4.57, 4.04, 37.28], [-4.57, 4.04, 34.02], [-6.84, 6.41, 34.02], [-6.82, 6.38, 30.65], [-4.57, 4.02, 30.73], [-4.73, 4.1, 27.52], [-6.86, 6.32, 27.47], [-4.58, 8.78, 46.9], [-6.85, 11.13, 47.04], [-6.84, 11.13, 43.93], [-4.57, 8.76, 43.83], [-4.57, 8.77, 40.53], [-6.84, 11.13, 40.53], [-6.84, 11.13, 37.28], [-4.57, 8.77, 37.28], [-4.57, 8.77, 34.02], [-6.84, 11.13, 34.02], [-6.83, 11.17, 30.74], [-4.57, 8.75, 30.72], [-4.39, 8.83, 27.53], [-6.82, 11.03, 27.59]], "relaxed_positions_A": [[-5.45, 4.28, 6.72], [-3.63, 3.52, 7.01], [-3.63, 2.38, 7.44], [-3.64, 10.68, 7.87], [-5.45, 9.85, 8.27], [-3.64, 10.59, 9.93], [-5.45, 9.72, 10.32], [-3.64, 3.86, 10.78], [-3.64, 2.73, 11.25], [-5.45, 11.3, 11.61], [-3.64, 2.55, 13.29], [-5.45, 11.12, 13.65], [-5.45, 9.99, 14.13], [-3.64, 4.12, 14.6], [-5.45, 3.25, 14.97], [-3.64, 3.94, 16.64], [-5.45, 3.07, 17.01], [-5.45, 11.38, 17.48], [-5.45, 10.25, 17.96], [-5.45, 4.64, 18.32], [-5.45, 10.07, 20.0], [-5.45, 4.47, 20.36], [-5.44, 3.33, 20.84], [-5.43, 11.66, 21.32], [-3.63, 10.77, 21.66], [-5.41, 11.51, 23.38], [-3.6, 10.59, 23.71], [-7.29, 9.54, 24.08], [-5.3, 3.63, 24.74], [-3.46, 2.76, 24.96], [-3.64, 9.0, 6.72], [-1.81, 8.25, 7.01], [-1.82, 7.11, 7.44], [-1.82, 5.96, 7.87], [-3.63, 5.13, 8.27], [-1.82, 5.87, 9.93], [-3.64, 5.0, 10.32], [-1.82, 8.59, 10.78], [-1.82, 7.45, 11.25], [-3.64, 6.58, 11.61], [-1.82, 7.27, 13.29], [-3.64, 6.4, 13.65], [-3.64, 5.26, 14.13], [-1.82, 8.85, 14.6], [-3.64, 7.97, 14.97], [-1.82, 8.67, 16.64], [-3.64, 7.79, 17.01], [-3.64, 6.66, 17.48], [-3.64, 5.52, 17.96], [-3.64, 9.37, 18.32], [-3.64, 5.34, 20.0], [-3.64, 9.19, 20.36], [-3.65, 8.06, 20.84], [-3.66, 6.93, 21.31], [-1.82, 6.07, 21.69], [-3.68, 6.78, 23.38], [-1.84, 5.99, 23.74], [-5.39, 4.75, 24.22], [-3.79, 8.36, 24.73], [-1.92, 7.53, 25.05], [-1.82, 4.28, 6.72], [-9.09, 8.25, 7.01], [-9.09, 7.11, 7.44], [-9.09, 5.96, 7.87], [-1.82, 9.85, 8.27], [-0.0, 1.14, 9.93], [-1.82, 9.72, 10.32], [-0.0, 3.86, 10.78], [0.0, 2.73, 11.25], [-1.82, 1.85, 11.61], [0.0, 2.55, 13.29], [-1.82, 1.67, 13.65], [-1.82, 9.99, 14.13], [0.0, 4.12, 14.6], [-1.82, 3.25, 14.97], [0.0, 3.94, 16.64], [-1.82, 3.07, 17.01], [-1.82, 1.93, 17.48], [-1.82, 10.25, 17.96], [-1.82, 4.64, 18.32], [-1.82, 10.07, 20.0], [-1.82, 4.48, 20.38], [-1.82, 3.33, 20.82], [-1.81, 2.19, 21.27], [-9.09, 6.04, 21.64], [-1.8, 1.99, 23.29], [-9.09, 5.82, 23.69], [-3.7, 9.47, 24.22], [-1.74, 3.64, 24.42], [-9.08, 7.52, 24.84], [-9.09, 13.73, 6.72], [-7.27, 12.98, 7.01], [-7.27, 11.83, 7.44], [-7.27, 10.68, 7.87], [-9.09, 9.85, 8.27], [-7.27, 10.59, 9.93], [-0.0, 5.0, 10.32], [-7.27, 3.86, 10.78], [-7.27, 12.18, 11.25], [0.0, 6.58, 11.61], [-7.27, 12.0, 13.29], [0.0, 6.4, 13.65], [0.0, 5.26, 14.13], [-7.27, 4.12, 14.6], [0.0, 7.97, 14.97], [-7.27, 3.94, 16.64], [0.0, 7.79, 17.01], [0.0, 6.66, 17.48], [0.0, 5.52, 17.96], [0.0, 9.37, 18.32], [0.0, 5.34, 20.0], [-9.09, 13.92, 20.36], [-9.09, 12.79, 20.84], [-9.09, 11.66, 21.33], [-7.27, 10.8, 21.69], [-0.0, 6.81, 23.41], [-7.25, 10.72, 23.74], [-1.79, 4.81, 24.09], [-0.0, 8.37, 24.84], [-7.18, 12.26, 25.05], [-7.27, 9.0, 6.72], [-5.45, 8.25, 7.01], [-5.45, 7.11, 7.44], [-5.45, 5.96, 7.87], [-7.27, 5.13, 8.27], [-5.46, 5.87, 9.93], [-7.27, 5.0, 10.32], [-5.45, 8.59, 10.78], [-5.45, 7.45, 11.25], [-7.27, 6.58, 11.61], [-5.45, 7.27, 13.29], [-7.27, 6.4, 13.65], [-7.27, 5.26, 14.13], [-5.45, 8.85, 14.6], [-7.27, 7.97, 14.97], [-5.45, 8.67, 16.64], [-7.27, 7.79, 17.01], [-7.27, 6.66, 17.48], [-7.27, 5.52, 17.96], [-7.27, 9.37, 18.32], [-7.27, 5.34, 20.0], [-7.27, 9.2, 20.38], [-7.27, 8.06, 20.82], [-7.27, 6.92, 21.27], [-5.45, 6.04, 21.66], [-7.28, 6.72, 23.29], [-5.48, 5.86, 23.71], [-0.0, 0.01, 24.27], [-7.34, 8.36, 24.42], [-5.63, 7.49, 24.96], [-0.03, 8.73, 46.89], [-2.3, 1.63, 47.04], [-2.29, 1.63, 43.92], [-0.03, 8.71, 43.82], [-0.03, 8.72, 40.53], [-2.3, 1.63, 40.53], [-2.3, 1.63, 37.27], [-0.03, 8.72, 37.27], [-0.03, 8.72, 34.01], [-2.3, 1.63, 34.01], [-2.3, 1.67, 30.69], [-0.02, 8.72, 30.79], [-0.01, 8.78, 27.55], [-2.27, 1.59, 27.48], [-0.03, 4.0, 46.89], [-2.3, 6.36, 47.04], [-2.29, 6.36, 43.92], [-0.03, 3.99, 43.82], [-0.03, 3.99, 40.53], [-2.3, 6.35, 40.53], [-2.3, 6.35, 37.27], [-0.03, 3.99, 37.27], [-0.03, 3.99, 34.01], [-2.3, 6.35, 34.01], [-2.29, 6.46, 30.75], [-0.03, 3.98, 30.72], [-0.02, 4.2, 27.68], [-2.33, 6.3, 27.59], [-4.58, 4.0, 46.89], [-6.85, 6.36, 47.04], [-6.84, 6.36, 43.92], [-4.57, 3.99, 43.82], [-4.57, 3.99, 40.53], [-6.84, 6.35, 40.53], [-6.84, 6.35, 37.27], [-4.57, 3.99, 37.27], [-4.57, 3.99, 34.01], [-6.84, 6.35, 34.01], [-6.83, 6.4, 30.68], [-4.57, 3.98, 30.75], [-4.71, 4.11, 27.59], [-6.87, 6.31, 27.48], [-4.58, 8.73, 46.89], [-6.85, 11.08, 47.04], [-6.84, 11.08, 43.92], [-4.57, 8.71, 43.82], [-4.57, 8.72, 40.53], [-6.84, 11.08, 40.53], [-6.84, 11.08, 37.27], [-4.57, 8.72, 37.27], [-4.57, 8.72, 34.01], [-6.84, 11.08, 34.01], [-6.83, 11.18, 30.76], [-4.57, 8.71, 30.74], [-4.41, 8.85, 27.59], [-6.82, 11.03, 27.59]], "largest_force_eV_per_A": 0.056}, "notes_on_the_results": {"warnings": ["Spin–orbit coupling may close or invert PbTe's gap, so its edges may be out by a few tenths of an eV.", "The comparison with measurements had no search of the whole zone, and took every spin–orbit shift from r²SCAN, so it doesn't test how the edges of PbTe are found here."]}, "run_times": ["structure search with the learned potential PET-MAD and D3 (206 atoms): 686 s on 16 vCPUs (AMD EPYC).", "r²SCAN+rVV10 potentials and edges of a bulk crystal in our DFT code, 2 runs (2 to 5 atoms): 3 to 8 s each on 16 vCPUs (AMD EPYC, Intel Xeon).", "HSE06 band edges of a bulk crystal in our DFT code, 2 runs (2 to 5 atoms): 5 to 7 s each on 16 vCPUs (AMD EPYC).", "r²SCAN+rVV10 relaxation of a slab in our DFT code, 3 runs (56 to 206 atoms): 48 to 763 s each on 16 vCPUs (AMD EPYC, Intel Xeon).", "r²SCAN+rVV10 single point of a slab in our DFT code, 3 runs (56 to 206 atoms): 93 to 871 s each on 16 vCPUs (AMD EPYC, Intel Xeon).", "HSE06 band edges of Li₂CN₂, at listed points and over the zone, in our DFT code (5 atoms): 10 s on 16 vCPUs (AMD EPYC).", "HSE06 band edges of PbTe, at listed points and over the zone, in our DFT code (2 atoms): 8 s on 16 vCPUs (AMD EPYC).", "HSE06 band edges of PbTe over the zone, without and with spin–orbit coupling, each started from r²SCAN, in our DFT code (2 atoms): 23 s on 16 vCPUs (Intel Xeon)."]}